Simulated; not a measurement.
{"film": "amorphous InGaZnO₄ of low density (5.53 g/cm³)", "defect": "an oxygen vacancy", "series": "Oxygen vacancies in amorphous InGaZnO₄ of low density (5.53 g/cm³), from site to site", "method": "Plane-wave PAW DFT in our DFT code, at the one k-point (¼, ¼, ¼) and at the film's own fixed lattice. r²SCAN found the structures, with the middle of a smooth cutoff at 330 eV in the searches and then at 540 eV. HSE06, DD-PBE0 and HISS are single points at those structures, at 510 eV. DD-PBE0 has 1/ε∞ = 0.292 of exact exchange, by the film's calculated ε∞, and HISS is a double range-separated hybrid. An even number of electrons was relaxed without spin, and then tested for a lower magnetic state in r²SCAN, but in the hybrids only at saddles with a narrow gap. \"HSE06, relaxed\" is no single point, but has each structure converged again in HSE06. At each charge DFT relaxed starting structures about the site, and for a full shell that stayed there a learned potential proposed more. The lowest form at the site was taken, which needn't be the lowest in the cell. Where hops were searched, it then settled, step by step, into any lower minimum that it reaches with its electrons kept, either over less than 0.2 eV or, if that minimum is no hop away, by a way no higher than its lowest hop. Values are for the settled form unless they say otherwise. A vacancy lies at that O site of the perfect film which is left over when all O are matched to those by the least movement, so it can move while trapped electrons stay on some of the same metals. An ionised one often settles at another site, and its main level then includes that move. Annealing, which wasn't done, would let an ionised one find lower sites and the glass close up further about it, and so raise its levels. A hop moves an O or H by over 1.5 Å to another site, or changes what an H is bonded to. It keeps any trapped electrons at every minimum and saddle on its way, and in r²SCAN has a barrier back of at least 0.15 eV. Its barrier is r²SCAN's highest saddle over the start, with no zero-point energy or correction for images. Where it has several, those within 0.1 eV of that one were tested too, and some lower ones, as where its prefactor is large. Its rate adds the waiting time over any of them that lengthens the wait by a quarter or more in some method. An untested one may still be the slowest. A rate is along that one way, and counts no time in any minimum but the start. A hop's end may fall further. A single hop may be undone, so these aren't the activation energies of diffusion. Climbing-image nudged elastic bands (NEBs) ran towards the likeliest neighbouring minima. A saddle was sought at each hump, and any that converged was relaxed down both sides, until saddles, or NEBs with no hump, joined the two ends, or a few rounds had run. The lowest hops found are given, with each sort of end in turn. Rates are from harmonic transition-state theory with quantum modes and no thermal expansion, times Skodje and Truhlar's tunnelling factor for a parabolic barrier. A prefactor is one saddle's rate divided by exp(−barrier/kT), so it includes the zero-point energy, which the barrier leaves out. Every method's rate has r²SCAN's prefactor, in which any other mode within 15 cm⁻¹ of zero counts as 15. The modes are the whole cell's, at the lower cutoff. Structures and charges are r²SCAN's. In, Ga and Zn count as bonded to O within 2.65, 2.35 and 2.5 Å, and to H within 2.45, 2.2 and 2.25. A bond to O is broken or made if it passes that by 0.15 Å on both sides. Coordinates are in Å from the O, the vacant site, the H or the middle of two H.", "film's_making": "The film is modelled by 8 cubic, periodic and stoichiometric cells of 168 atoms, with no surface and no hydrogen of their own. A learned potential cooled each from a melt, at 10 K/ps from 1,900 to 700 K, in a swollen box that it then released, which left it less dense, with wider voids. r²SCAN relaxed the cells to zero pressure, though a cube keeps a shear stress of about 1 GPa, and aged them: it put a vacancy (neutral, and +2) or a proton at each O, or a hydride beside each metal atom, relaxed, undid that and relaxed again, and kept any form that was over 0.04 eV lower with no O–O or metal–metal bond. A wider search can still find lower ones. A sputtered or ALD film isn't made so, and its structure may differ.", "known_errors": "At 34 sites r²SCAN's search was repeated with twice the effort and another seed. Of their 50 lowest barriers, 37 stayed within 0.05 eV. The rest moved by a median of 24%, and three several-fold, mostly as the defect began in another form. At the full cutoff and with opposite finite differences, 12 hops' r²SCAN prefactors moved by 0.08 of a decade (root mean square; 20%), but the harmonic approximation itself wasn't tested. Converged again in cells eight times as large, in r²SCAN at the lower cutoff, 61 barriers moved by 0.10 eV (root mean square; 12% of their mean), and most where the defect rearranges the film widely. Nine more had saddles whose filled level lay over r²SCAN's conduction edge or within 0.3 eV of it, and at least four of those ionised. Even with their electrons kept at the defect, the nine fell by 25% on average (17% in HSE06 at those structures), and two by over 75%. At the same structures, 31 r²SCAN barriers differed in VASP by 0.05 eV (root mean square; 6%). Against the RPA at the same structures, 36 barriers of defects with H were on average 12% lower in r²SCAN, and 7 to 8% in HSE06 and DD-PBE0, while HISS's scattered by 12%. For 24 of bare vacancies, the root mean square difference was 5% in HSE06 and DD-PBE0, 10% in r²SCAN and 14% in HISS. ", "lab_check": "We found no measured barrier or rate that is known to be this defect's, so these values are unchecked. Models of films' anneals and transistors' drift that were built on like calculations have missed their tests against measurements.", "cell": {"atoms": "In24 Ga24 Zn24 O96", "side_Å": 13.27, "film's_density_g/cm³": 5.53}, "site": "cell 6, site 156 (In3Zn), an O that was chosen at random, apart from its cell's others", "charges": [{"charge": "+2", "start": {"vacant_O_site_in_the_perfect_film": {"its_metals_(and_how_many_O_each_has)": "Zn at 1.98 Å (4 O), In at 2.15 Å (6 O), In at 2.40 Å (6 O), In at 2.40 Å (5 O)", "Bader_charge_e": -1.31, "electron's_potential_energy_over_the_mean_at_O_eV": 0.37}}, "search": "12 relaxations at neighbouring places, 14 NEBs and 16 saddles, after pooling with another search in this cell", "hops": [{"hop": "the vacancy moves", "saddles_on_the_way": 2, "at_the_highest": "a rearrangement on the way", "film's_change": {"furthest_move": "O by 1.79 Å", "move_over_0.5_Å": "3 O and 1 In", "bonds_broken": "2 In–O and 1 Zn–O", "bonds_made": "1 In–O and 1 Zn–O"}, "saddle": {"its_unstable_mode_moves_most": "O", "moving_O's_metals": "In at 2.05 Å (4 O), In at 2.09 Å (4 O)", "atoms_within_3.5_Å_of_the_moving_O_xyz": "O 0.00 0.00 0.00; In 1.81 0.77 -0.57; In -1.69 0.55 1.10; In 0.21 -1.91 1.84; Zn -0.69 1.88 -1.98; O -1.86 -1.45 1.60; O 2.27 1.69 1.20; O 0.30 -3.06 0.15; O 1.14 1.62 -2.38; O -2.25 -1.78 -1.65; O -1.36 2.21 2.11; Ga -1.15 -3.09 -0.93", "imaginary_wavenumber_cm⁻¹": 147}, "end": {"metals_about_the_emptied_site": "In2Ga"}, "end_over_the_start_eV": {"r²SCAN": 0.51, "HSE06": 0.62, "DD-PBE0": 0.64, "HISS": 0.7, "HSE06, relaxed": 0.61}, "barrier_eV": {"r²SCAN": 0.67, "HSE06": 0.69, "DD-PBE0": 0.7, "HISS": 0.71, "HSE06, relaxed": 0.68}, "barrier's_range_across_methods": {"eV": 0.04, "percent_of_their_mean": 6}, "zero-point_change_eV": -0.02, "other_saddles_that_slow_it": [{"over_r²SCAN's_highest_eV": {"r²SCAN": -0.02, "HSE06": 0.01, "DD-PBE0": -0.01, "HISS": -0.04}, "imaginary_wavenumber_cm⁻¹": 66, "zero-point_change_eV": -0.01, "prefactor_THz": {"100 °C": 13.0, "250 °C": 14.0, "400 °C": 14.0}}], "rates": {"100 °C": {"prefactor_THz": 24.0, "log10_of_the_rate_per_second": {"r²SCAN": 4.0, "HSE06": 3.5, "DD-PBE0": 3.6, "HISS": 3.6, "HSE06, relaxed": 3.7}, "range_in_decades": 0.5}, "250 °C": {"prefactor_THz": 24.0, "log10_of_the_rate_per_second": {"r²SCAN": 6.6, "HSE06": 6.2, "DD-PBE0": 6.3, "HISS": 6.3, "HSE06, relaxed": 6.3}, "range_in_decades": 0.4}, "400 °C": {"prefactor_THz": 24.0, "log10_of_the_rate_per_second": {"r²SCAN": 8.0, "HSE06": 7.7, "DD-PBE0": 7.8, "HISS": 7.8, "HSE06, relaxed": 7.8}, "range_in_decades": 0.3}}, "notes": ["In HISS there is little or no barrier back, so the end wouldn't last.", "Its rates count the other saddle given too, while the barrier and the prefactor beside them are those of r²SCAN's highest alone. A height over it is from single points at both saddles, as the search left them, with spin tested only at a narrow gap. Relaxed HSE06 takes HSE06's."]}, {"hop": "the vacancy moves", "saddles_on_the_way": 4, "at_the_highest": "a rearrangement on the way", "film's_change": {"furthest_move": "O by 3.39 Å", "move_over_0.5_Å": "7 O, 2 In, 3 Zn and 1 Ga", "bonds_broken": "3 In–O, 1 Ga–O and 3 Zn–O", "bonds_made": "8 In–O, 1 Ga–O and 1 Zn–O"}, "saddle": {"its_unstable_mode_moves_most": "O", "moving_O's_metals": "Zn at 1.90 Å (3 O), In at 2.08 Å (5 O), Ga at 2.29 Å (5 O)", "atoms_within_3.5_Å_of_the_moving_O_xyz": "O 0.00 0.00 0.00; Zn -0.51 0.50 1.76; In -0.81 1.48 -1.22; Ga 1.71 -0.53 -1.43; Zn -0.92 -2.16 -1.15; O 0.94 -2.24 -1.06; O 1.00 0.95 -2.30; O -2.47 1.73 0.39; Zn 1.93 -2.27 0.76; O 3.08 -0.69 -0.17; O -0.76 -0.89 3.06; O -0.31 3.27 -0.19; Zn -1.22 -2.40 1.91; O -2.07 -2.75 0.21; O -0.78 2.22 2.55", "imaginary_wavenumber_cm⁻¹": 68}, "end": {"metals_about_the_emptied_site": "InZn2"}, "end_over_the_start_eV": {"r²SCAN": 0.65, "HSE06": 0.67, "DD-PBE0": 0.68, "HISS": 0.78, "HSE06, relaxed": 0.68}, "barrier_eV": {"r²SCAN": 0.99, "HSE06": 0.91, "DD-PBE0": 0.86, "HISS": 0.84, "HSE06, relaxed": 0.92}, "barrier's_range_across_methods": {"eV": 0.14, "percent_of_their_mean": 16}, "zero-point_change_eV": 0.06, "other_saddles_that_slow_it": [{"over_r²SCAN's_highest_eV": {"r²SCAN": -0.03, "HSE06": 0.08, "DD-PBE0": 0.13, "HISS": 0.25}, "imaginary_wavenumber_cm⁻¹": 44, "zero-point_change_eV": 0.01, "prefactor_THz": {"100 °C": 0.67, "250 °C": 0.67, "400 °C": 0.68}}, {"over_r²SCAN's_highest_eV": {"r²SCAN": -0.06, "HSE06": 0.1, "DD-PBE0": 0.18, "HISS": 0.35}, "imaginary_wavenumber_cm⁻¹": 85, "zero-point_change_eV": -0.03, "prefactor_THz": {"100 °C": 2.9, "250 °C": 2.4, "400 °C": 2.2}}], "rates": {"100 °C": {"prefactor_THz": 0.12, "log10_of_the_rate_per_second": {"r²SCAN": -2.3, "HSE06": -1.8, "DD-PBE0": -1.9, "HISS": -3.8, "HSE06, relaxed": -1.9}, "range_in_decades": 2.0}, "250 °C": {"prefactor_THz": 0.15, "log10_of_the_rate_per_second": {"r²SCAN": 1.6, "HSE06": 2.0, "DD-PBE0": 1.9, "HISS": 0.7, "HSE06, relaxed": 1.9}, "range_in_decades": 1.3}, "400 °C": {"prefactor_THz": 0.17, "log10_of_the_rate_per_second": {"r²SCAN": 3.8, "HSE06": 4.1, "DD-PBE0": 4.1, "HISS": 3.2, "HSE06, relaxed": 4.0}, "range_in_decades": 0.9}}, "notes": ["Its rates count the other saddles given too, while the barrier and the prefactor beside them are those of r²SCAN's highest alone. A height over it is from single points at both saddles, as the search left them, with spin tested only at a narrow gap. Relaxed HSE06 takes HSE06's."]}, {"hop": "the vacancy moves", "saddles_on_the_way": 2, "film's_change": {"furthest_move": "O by 1.81 Å", "move_over_0.5_Å": "2 O, 1 Ga and 1 In", "bonds_broken": "1 In–O, 1 Ga–O and 1 Zn–O", "bonds_made": "2 In–O, 1 Ga–O and 1 Zn–O"}, "saddle": {"its_unstable_mode_moves_most": "O", "moving_O's_metals": "Zn at 1.82 Å (3 O), In at 2.14 Å (5 O)", "atoms_within_3.5_Å_of_the_moving_O_xyz": "O 0.00 0.00 0.00; Zn 1.33 -0.63 -1.06; In -2.05 -0.02 0.61; Zn -0.83 -2.50 -0.77; O -1.31 1.11 2.19; In 0.02 2.46 1.38; O -2.31 -1.23 -1.08; O 2.01 1.97 0.91; Ga 2.63 0.52 1.74; O 0.81 -2.53 -1.82; O 1.64 -0.65 2.81; Zn -0.27 -0.02 3.43; O -0.30 -3.31 0.98", "imaginary_wavenumber_cm⁻¹": 97}, "end": {"metals_about_the_emptied_site": "InGaZn2"}, "end_over_the_start_eV": {"r²SCAN": 0.34, "HSE06": 0.45, "DD-PBE0": 0.5, "HISS": 0.62}, "barrier_eV": {"r²SCAN": 0.99, "HSE06": 1.09, "DD-PBE0": 1.14, "HISS": 1.28, "HSE06, relaxed": 1.1}, "barrier's_range_across_methods": {"eV": 0.29, "percent_of_their_mean": 26}, "zero-point_change_eV": -0.04, "rates": {"100 °C": {"prefactor_THz": 24.0, "log10_of_the_rate_per_second": {"r²SCAN": 0.0, "HSE06": -1.3, "DD-PBE0": -2.1, "HISS": -3.9, "HSE06, relaxed": -1.5}, "range_in_decades": 3.9}, "250 °C": {"prefactor_THz": 22.0, "log10_of_the_rate_per_second": {"r²SCAN": 3.8, "HSE06": 2.8, "DD-PBE0": 2.3, "HISS": 1.0, "HSE06, relaxed": 2.7}, "range_in_decades": 2.8}, "400 °C": {"prefactor_THz": 21.0, "log10_of_the_rate_per_second": {"r²SCAN": 5.9, "HSE06": 5.2, "DD-PBE0": 4.8, "HISS": 3.7, "HSE06, relaxed": 5.1}, "range_in_decades": 2.1}}, "notes": ["At the end, relaxing in HSE06 led to another structure, with a move of 0.7 Å, so that has no value."]}, {"hop": "the vacancy moves", "saddles_on_the_way": 2, "film's_change": {"furthest_move": "O by 2.24 Å", "move_over_0.5_Å": "8 O, 2 In, 1 Ga and 4 Zn", "bonds_broken": "2 In–O, 2 Ga–O and 4 Zn–O", "bonds_made": "3 In–O, 2 Ga–O and 2 Zn–O"}, "saddle": {"its_unstable_mode_moves_most": "O", "moving_O's_metals": "In at 2.14 Å (5 O), In at 2.20 Å (5 O), Zn at 2.33 Å (5 O)", "atoms_within_3.5_Å_of_the_moving_O_xyz": "O 0.00 0.00 0.00; In -0.40 -0.56 2.03; In 0.63 2.03 -0.56; Zn 2.16 -0.88 -0.12; Ga -2.03 -1.10 -0.47; O 1.61 -1.37 1.72; O -2.44 -0.16 1.34; O -0.99 -2.25 -1.60; O -1.29 2.67 -0.19; O 1.94 -1.03 -2.05; O -0.78 0.23 -3.34; In -2.55 1.99 1.20", "imaginary_wavenumber_cm⁻¹": 136}, "end": {"metals_about_the_emptied_site": "InGaZn2"}, "end_over_the_start_eV": {"r²SCAN": 0.93, "HSE06": 0.95, "DD-PBE0": 0.92, "HISS": 0.86, "HSE06, relaxed": 0.96}, "barrier_eV": {"r²SCAN": 1.37, "HSE06": 1.48, "DD-PBE0": 1.52, "HISS": 1.66, "HSE06, relaxed": 1.48}, "barrier's_range_across_methods": {"eV": 0.29, "percent_of_their_mean": 19}, "zero-point_change_eV": -0.04, "rates": {"100 °C": {"prefactor_THz": 4.9, "log10_of_the_rate_per_second": {"r²SCAN": -5.8, "HSE06": -7.3, "DD-PBE0": -7.8, "HISS": -9.7, "HSE06, relaxed": -7.3}, "range_in_decades": 3.9}, "250 °C": {"prefactor_THz": 4.1, "log10_of_the_rate_per_second": {"r²SCAN": -0.6, "HSE06": -1.6, "DD-PBE0": -2.0, "HISS": -3.3, "HSE06, relaxed": -1.6}, "range_in_decades": 2.8}, "400 °C": {"prefactor_THz": 3.9, "log10_of_the_rate_per_second": {"r²SCAN": 2.3, "HSE06": 1.5, "DD-PBE0": 1.2, "HISS": 0.2, "HSE06, relaxed": 1.5}, "range_in_decades": 2.1}}}]}, {"charge": "0", "start": {"vacant_O_site_in_the_perfect_film": {"its_metals_(and_how_many_O_each_has)": "Zn at 1.98 Å (4 O), In at 2.15 Å (6 O), In at 2.40 Å (6 O), In at 2.40 Å (5 O)", "Bader_charge_e": -1.31, "electron's_potential_energy_over_the_mean_at_O_eV": 0.37}, "trapped_electrons": {"of_the_highest_filled_level": "Zn with 3 O has 20% (and gains 0.42 e), In with 4 O has 20% (and gains 0.63 e)", "closest_of_those_metals": "Zn–In at 2.57 Å, against 3.26 in the perfect film"}}, "search": "13 relaxations at neighbouring places, 15 NEBs and 18 saddles", "ionising": "It can give electrons to the conduction band. In r²SCAN the lowest such way found has its top 0.20 eV over the start. That is only an upper bound, and has no rate, since the band lies well over its true edge at this k-point. That way is lower than any hop that was found at this charge, so in r²SCAN it would probably ionise first.", "hops": [{"hop": "the vacancy moves", "saddles_on_the_way": 2, "film's_change": {"furthest_move": "O by 3.30 Å", "move_over_0.5_Å": "2 O and 1 In", "bonds_broken": "1 Zn–O", "bonds_made": "2 In–O and 1 Zn–O"}, "saddle": {"its_unstable_mode_moves_most": "O", "moving_O's_metals": "In at 2.07 Å (4 O), In at 2.09 Å (5 O), In at 2.31 Å (5 O)", "atoms_within_3.5_Å_of_the_moving_O_xyz": "O 0.00 0.00 0.00; In -1.68 1.20 -0.22; In 0.07 -1.76 1.13; In 0.84 1.28 1.73; Zn 1.61 -1.52 -1.38; In 1.41 1.51 -1.77; O -0.02 -2.66 -0.85; O -0.51 2.41 -1.39; O 0.62 -0.55 2.71; O -0.99 2.35 1.39; O 2.19 1.91 0.23; O 2.13 -2.22 0.49", "imaginary_wavenumber_cm⁻¹": 96}, "end": {"trapped_electrons": {"of_the_highest_filled_level": "In with 3 O has 23% (and gains 0.69 e), In with 5 O has 14% (and gains 0.42 e)", "closest_of_those_metals": "In–In at 2.82 Å, against 3.22 in the perfect film"}, "metals_about_the_emptied_site": "In2Zn"}, "end_over_the_start_eV": {"r²SCAN": 0.41, "HSE06": 0.48, "DD-PBE0": 0.49, "HISS": 0.59, "HSE06, relaxed": 0.48}, "barrier_eV": {"r²SCAN": 1.34, "HSE06": 1.64, "DD-PBE0": 1.82, "HISS": 2.13, "HSE06, relaxed": 1.65}, "barrier's_range_across_methods": {"eV": 0.79, "percent_of_their_mean": 46}, "zero-point_change_eV": -0.06, "rates": {"100 °C": {"prefactor_THz": 370.0, "log10_of_the_rate_per_second": {"DD-PBE0": -10.0}}, "250 °C": {"prefactor_THz": 290.0, "log10_of_the_rate_per_second": {"DD-PBE0": -3.1}}, "400 °C": {"prefactor_THz": 270.0, "log10_of_the_rate_per_second": {"DD-PBE0": 0.8}}}, "notes": ["At the saddle, in r²SCAN, HSE06, HISS and relaxed HSE06, the highest filled level lies over the conduction edge or within 0.3 eV of it, so in a larger cell the band may take its electrons."]}]}], "note_on_the_runs": "A run of rough relaxations has up to four, with the time of all and the steps of the longest.", "run_times": ["rough r²SCAN relaxations of a search, in our DFT code, 7 runs (167 atoms): 55 to 709 s each on 8 vCPUs (AMD EPYC).", "rough r²SCAN bands, with their saddles and descents, in our DFT code, 29 runs (167 atoms): 170 to 1,155 s each on 8 vCPUs (AMD EPYC).", "a rough r²SCAN saddle and its descents, in our DFT code, 2 runs (167 atoms): 366 to 456 s each on 4 vCPUs (AMD EPYC 9755).", "r²SCAN saddle search and single point, in our DFT code, 6 runs (167 atoms): 302 to 572 s each on 8 vCPUs (AMD EPYC, AMD EPYC 9755).", "single points in HSE06, DD-PBE0, HISS, with the search for lower states, in our DFT code, 2 runs (167 atoms): 39 s each on one H100.", "HSE06 saddle search and single point, in our DFT code (167 atoms): 29 s on one H100.", "r²SCAN relaxation and single point, in our DFT code, 5 runs (167 atoms): 285 to 303 s each on 8 vCPUs (AMD EPYC, AMD EPYC 9755).", "HSE06 relaxation and single point, in our DFT code (167 atoms): 23 s on one H100.", "the whole cell's rough r²SCAN force constants, by finite differences, in our DFT code, 6 runs (167 atoms): 159 to 198 s each on one H200.", "the whole cell's rough r²SCAN force constants, by finite differences, in our DFT code, 5 runs (167 atoms): 173 to 246 s each on one H100.", "single points in HSE06, DD-PBE0, HISS, with the search for lower states, in our DFT code, 8 runs (167 atoms): 37 to 120 s each on one H200.", "HSE06 saddle search and single point, in our DFT code, 4 runs (167 atoms): 28 to 33 s each on one H200.", "HSE06 relaxation and single point, in our DFT code, 4 runs (167 atoms): 20 to 29 s each on one H200.", "single points in r²SCAN, HSE06, DD-PBE0, HISS, with the search for lower states, in our DFT code, 7 runs (167 atoms): 42 to 88 s each on one H100."]}